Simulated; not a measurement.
{"material": "Pm-3m YZn(110) on Pnma CaSc₂O₄(101)", "family": "metals on semiconductors and insulators", "design": {"substrate": "CaSc2O4", "film": "YZn", "fit": 1}, "method": "One abrupt interface between two stoichiometric slabs in vacuum, at 0 K, with the film strained to the substrate. Indices are on the axes of each space group's standard setting. Each crystal was relaxed beforehand in r²SCAN+rVV10 in VASP. The learned potential PET-MAD ranked its faces and endings, and with D3 chose the arrangement, and but for magnetic metals and some other magnets set the film's thinning and inner displacements and each slab's far face, which DFT holds as they are. r²SCAN+rVV10 in our DFT code (PAW, 480 eV, dipole correction) relaxed up to 6 Å on each side of the interface, and the same atoms of each slab alone, for up to three pairs of endings. The values are those of the pair with the highest work of separation less the cost of its two cuts, which is the potential's less what the bare slabs gain in DFT. Band edges are those of the unstrained bulk crystals in HSE06, plus any spin–orbit shift from r²SCAN in VASP, lined up by the atoms' potentials in each slab's middle, and followed to the interface along any field there.", "check_against_measurements": {"summary": "The barriers were compared with published measurements on 249 pairs, whatever face was measured and with a pair's two barriers related by its measured gap, and were 0.45 eV off for electrons and 0.53 for holes (root mean square), with the largest misses on wide gaps. Their differences between two substrates under one metal beat predicting none, though for electrons only narrowly without the gaps of over 5 eV, but those between two metals on one substrate didn't: they were 0.44 eV off against 0.38, though 70% of those measured at 0.2 eV or more had the right sign. The works were compared with those of 62 pairs, mostly from liquid drops on ceramics or glass and then raised by 28% (the median by which the solid metals' calculated surface energies exceed their liquids' measured surface tensions), and were 0.76 J/m² too high on average, most of all on nitrides, SiC and diamond, and their differences were worse than predicting none (1.04 against 0.54 J/m²). The dipole is unchecked. Where two metals' barriers were calculated to differ by 0.65 eV or more, the measured difference was typically a third of that, so a ranking of metals is the calculation's, and may not hold in real contacts. The 25 electron barriers that were calculated at 0.6 eV or less, with 1.5 eV or more for holes, were 0.5 eV too low on average. About a fifth of the library was added after this comparison: most of its magnets, ordered alloys and semimetals, every crystal of over 24 atoms, and those with Pr, Nd or a noble gas. Eleven electron barriers with those metals, seven of them Cr's, were then 0.77 eV off, or 0.43 without Cr on BN, which was 2.2 eV too low. Three more were stopped unfinished.", "properties": {"electron barrier": {"bar": "missed, with an error in a change of substrate of 0.63 eV, against a bar of 0.40 and 1.31 for predicting no change", "least_change_taken_as_resolved": "0.65 eV"}, "hole barrier": {"bar": "missed, with an error in a change of substrate of 0.80 eV, against a bar of 0.40 and 1.71 for predicting no change", "least_change_taken_as_resolved": "0.8 eV"}}, "failed": {"a barrier's change between two metals on one substrate": "an error of 0.44 eV, against a bar of 0.40 and 0.38 for predicting no change", "work of separation": "an error in a change of 1.04 J/m², against a bar of 0.45 and 0.54 for predicting no change"}}, "known_limit": "Against measurements of liquid metals on crystals with a gap, this method's works of separation did worse than predicting no change. They are those of ideal, clean faces, and can be many times the measured ones, above all on diamond, SiC and nitrides.", "warnings": ["Only those faces of CaSc₂O₄ that have small cells were tried, so it may have one of lower energy.", "Nothing tests how far the two crystals would react in time, or whether this interface could be grown. Other faces, endings or oxygen contents can give very different values."], "caution": "Some of these results are doubtful; see the notes after them.", "substrate": {"formula": "CaSc2O4", "space_group": "Pnma", "lattice_lengths_A": [9.422, 3.139, 11.103], "face": "(101)", "cells_in_the_ending": 1, "outer_planes_before_relaxing": "O₂, Sc at 0.6 Å, Ca at 1.0 Å, ScO at 1.5 Å (the cut goes through a plane of ScO₃, and leaves it partly filled, with O₂)", "on_the_relaxed_bare_face": "each element's outermost atom lies at a depth of 0.0 Å for O, 0.5 Å for Sc and 0.8 Å for Ca", "hse06_gap_eV": 5.2, "r2scan_rvv10_gap_without_spin_orbit_coupling_eV": 3.99, "spin_orbit_coupling_included": false, "bare_ionisation_energy_eV": 7.05, "bare_electron_affinity_eV": 1.86}, "film": {"formula": "YZn", "space_group": "Pm-3m", "lattice_lengths_A": [3.553, 3.553, 3.553], "face": "(110)", "cells_in_the_ending": 1, "outer_planes_before_relaxing": "YZn, YZn at 2.5 Å", "on_the_relaxed_bare_face": "each element's outermost atom lies at a depth of 0.0 Å for Zn and 0.0 Å for Y", "note": "The lattice lengths are the unstrained crystal's, and the bare levels the strained film's.", "bare_work_function_eV": 3.76}, "fit": "5 cells of YZn(110) on 2 of CaSc₂O₄(101), with [1-1-1] along [010], in 91.4 Å² and 218 atoms; the film is strained by +5.0% and −2.4% in the plane and −0.3% along its normal", "values": {"electron_barrier_eV": 0.78, "hole_barrier_eV": 4.42, "work_of_separation_J_per_m2": 1.07, "shortest_distance_across_A": 2.06, "interface_dipole_eV": 1.12}, "standard_errors": {}, "definitions": {"electron_barrier_eV": "The substrate's conduction edge less the Fermi level.", "hole_barrier_eV": "The Fermi level less the substrate's valence edge.", "work_of_separation_J_per_m2": "The energy to part the interface into two relaxed slabs, with the film still strained.", "shortest_distance_across_A": "The shortest distance between an atom of the substrate and one of the film.", "interface_dipole_eV": "How far joining raises the film's levels against the substrate's, from where a common vacuum level puts them."}, "search": ["the learned potential PET-MAD, with D3's dispersion, relaxed 32 placings, and has a work of separation of 1.12 J/m² for this one", "CaSc₂O₄ ends, before relaxing and in one cell of its face, in O₂, Sc at 0.6 Å, Ca at 1.0 Å, ScO at 1.5 Å (the cut goes through a plane of ScO₃, and leaves it partly filled, with O₂)", "YZn ends, before relaxing and in one cell of its face, in YZn, YZn at 2.5 Å"], "other_endings": [], "bonding": "shortest distance across 2.06 Å (Zn–O, the film's atom first); contacts within 1.17 times their covalent radii and 0.7 Å of both atoms' shortest: Zn–O 1.1 per nm² at 2.06 Å, Y–O 5.5 per nm² at 2.14–2.42 Å, Zn–Sc 4.4 per nm² at 2.92–3.39 Å, Zn–Ca 1.1 per nm² at 3.21 Å", "structure": {"cell_A": [[-6.279, 0.0, 0.0], [-3.139, -14.562, 0.0], [0.0, 0.0, 48.0]], "symbols": "O O Sc Ca O Sc O O Sc O O O Ca Sc Sc Ca O O O Sc O O Sc O Ca Sc O O O O Sc Ca O Sc O O Sc O O O Ca Sc Sc Ca O O O Sc O O Sc O Ca Sc O O O O Sc Ca O Sc O O Sc O O O Ca Sc Sc Ca O O O Sc O O Sc O Ca Sc O O O O Sc Ca O Sc O O Sc O O O Ca Sc Sc Ca O O O Sc O O Sc O Ca Sc O O O O Sc Ca O Sc O O Sc O O O Ca Sc Sc Ca O O O Sc O O Sc O Ca Sc O O O O Sc Ca O Sc O O Sc O O O Ca Sc Sc Ca O O O Sc O O Sc O Ca Sc O O Y Zn Y Zn Y Zn Y Zn Y Zn Y Zn Y Zn Y Zn Y Zn Y Zn Y Zn Y Zn Y Zn Y Zn Y Zn Y Zn Y Zn Y Zn Y Zn Y Zn Y Zn Y Zn Y Zn Y Zn Y Zn", "substrate_atoms": 168, "positions_from_the_learned_potential_A": [[-5.5, -3.59, 7.32], [-5.5, -0.17, 7.53], [-3.93, -4.9, 7.8], [-3.93, -1.83, 7.85], [-5.5, -6.22, 8.38], [-5.49, -13.45, 8.84], [-5.49, -11.35, 9.04], [-3.93, -4.34, 9.72], [-3.92, -10.18, 9.67], [-5.49, -1.71, 9.95], [-3.92, -13.6, 10.16], [-5.49, -8.78, 10.15], [-3.93, -6.8, 10.05], [-5.5, -3.72, 10.78], [-3.93, -0.99, 11.17], [-5.49, -12.47, 11.7], [-3.92, -10.64, 11.61], [-5.5, -5.59, 11.85], [-3.93, -2.86, 12.06], [-5.49, -9.19, 12.28], [-5.49, -0.34, 12.37], [-3.92, -7.99, 12.65], [-3.92, -5.94, 13.23], [-3.92, -12.86, 13.42], [-5.49, -2.56, 13.8], [-5.49, -14.08, 14.24], [-5.49, -9.97, 14.28], [-3.92, -4.29, 14.51], [-5.49, -6.55, 14.57], [-3.92, -0.87, 14.8], [-3.92, -11.32, 14.84], [-3.92, -8.27, 15.28], [-5.49, -12.54, 15.66], [-5.49, -4.9, 15.86], [-5.49, -2.89, 16.43], [-3.92, -10.42, 16.73], [-3.92, -1.6, 16.79], [-5.49, -7.91, 17.07], [-3.92, -5.23, 17.28], [-5.49, -0.23, 17.41], [-3.92, -12.96, 17.48], [-5.49, -9.86, 17.94], [-3.92, -7.07, 18.33], [-5.49, -3.97, 18.79], [-3.92, -2.14, 18.86], [-5.49, -11.71, 18.99], [-3.92, -9.03, 19.2], [-5.49, -0.77, 19.48], [-5.49, -6.51, 19.53], [-3.92, -14.05, 19.83], [-3.92, -12.03, 20.41], [-3.92, -4.39, 20.6], [-5.49, -8.66, 20.99], [-5.49, -5.61, 21.43], [-5.49, -1.5, 21.47], [-3.92, -10.38, 21.7], [-5.49, -12.65, 21.75], [-3.92, -6.96, 21.98], [-3.92, -2.85, 22.02], [-3.92, -14.37, 22.46], [-5.49, -4.08, 22.85], [-5.49, -11.0, 23.04], [-5.49, -8.96, 23.7], [-3.93, -2.02, 23.96], [-3.92, -7.7, 23.96], [-5.5, -14.03, 24.23], [-3.91, -11.28, 24.45], [-5.5, -6.31, 24.64], [-3.92, -4.48, 24.58], [-5.51, -1.4, 25.09], [-3.91, -13.14, 25.47], [-5.42, -10.01, 25.95], [-3.92, -8.16, 26.1], [-5.56, -3.19, 26.28], [-3.92, -0.61, 26.37], [-5.51, -6.79, 26.63], [-5.54, -12.45, 26.51], [-3.93, -5.5, 26.98], [-4.04, -3.6, 27.55], [-3.85, -10.65, 27.73], [-5.48, -0.17, 28.0], [-5.38, -11.85, 28.39], [-5.44, -4.09, 29.04], [-3.98, -13.35, 28.84], [-2.36, -3.59, 7.32], [-2.36, -0.17, 7.53], [-7.07, -4.9, 7.8], [-0.79, -1.83, 7.85], [-2.36, -6.22, 8.38], [-8.63, -13.45, 8.84], [-8.63, -11.35, 9.04], [-7.07, -4.34, 9.72], [-7.06, -10.18, 9.67], [-2.35, -1.71, 9.95], [-7.06, -13.6, 10.16], [-2.35, -8.78, 10.15], [-7.07, -6.8, 10.05], [-2.36, -3.72, 10.78], [-0.79, -0.99, 11.17], [-8.63, -12.47, 11.7], [-7.06, -10.64, 11.61], [-2.36, -5.59, 11.85], [-0.79, -2.86, 12.06], [-2.36, -9.19, 12.28], [-2.35, -0.34, 12.37], [-7.06, -7.99, 12.65], [-7.06, -5.94, 13.23], [-7.06, -12.86, 13.42], [-2.35, -2.56, 13.8], [-8.63, -14.08, 14.24], [-2.35, -9.97, 14.28], [-7.06, -4.29, 14.51], [-2.35, -6.55, 14.57], [-0.78, -0.87, 14.8], [-7.06, -11.32, 14.84], [-7.06, -8.27, 15.28], [-8.63, -12.54, 15.66], [-2.35, -4.9, 15.86], [-2.35, -2.89, 16.43], [-7.06, -10.42, 16.73], [-0.78, -1.6, 16.79], [-2.35, -7.91, 17.07], [-7.06, -5.23, 17.28], [-2.35, -0.23, 17.41], [-7.06, -12.96, 17.48], [-2.35, -9.86, 17.94], [-7.06, -7.07, 18.33], [-2.35, -3.97, 18.79], [-0.78, -2.14, 18.86], [-8.63, -11.71, 18.99], [-7.06, -9.03, 19.2], [-2.35, -0.77, 19.48], [-2.35, -6.51, 19.53], [-7.06, -14.05, 19.83], [-7.06, -12.03, 20.41], [-7.06, -4.39, 20.6], [-2.35, -8.66, 20.99], [-2.35, -5.61, 21.43], [-2.35, -1.5, 21.47], [-7.06, -10.38, 21.7], [-8.63, -12.65, 21.75], [-7.06, -6.96, 21.98], [-0.78, -2.85, 22.02], [-7.06, -14.37, 22.46], [-2.35, -4.08, 22.85], [-8.63, -11.0, 23.04], [-2.35, -8.96, 23.69], [-0.79, -2.02, 23.95], [-7.06, -7.69, 23.96], [-8.63, -14.02, 24.23], [-7.07, -11.28, 24.45], [-2.35, -6.31, 24.64], [-7.06, -4.44, 24.69], [-2.35, -1.4, 25.1], [-7.07, -13.16, 25.42], [-2.38, -10.04, 25.99], [-7.06, -8.23, 26.16], [-2.37, -3.17, 26.37], [-0.79, -0.51, 26.28], [-2.35, -6.77, 26.65], [-8.56, -12.57, 26.64], [-7.07, -5.52, 26.94], [-0.8, -3.61, 27.8], [-7.01, -10.59, 28.66], [-2.33, -0.43, 28.06], [-8.66, -11.8, 28.58], [-0.62, -1.8, 28.81], [-6.95, -13.3, 28.94], [-5.95, -2.2, 40.64], [-7.2, -5.11, 40.68], [-1.87, -3.65, 38.19], [-5.01, -3.65, 38.21], [-5.95, -2.2, 35.7], [-7.21, -5.11, 35.7], [-1.91, -3.72, 33.09], [-4.99, -3.78, 33.15], [-5.98, -2.46, 30.63], [-7.42, -5.48, 30.55], [-4.06, -5.11, 40.64], [-5.32, -8.02, 40.68], [-6.27, -6.57, 38.19], [-3.12, -6.57, 38.21], [-4.07, -5.11, 35.7], [-5.33, -8.02, 35.7], [-6.34, -6.56, 33.12], [-3.19, -6.57, 33.1], [-4.1, -5.2, 30.47], [-5.54, -7.8, 30.63], [-2.18, -8.02, 40.64], [-3.44, -10.93, 40.68], [-4.38, -9.48, 38.19], [-7.52, -9.48, 38.21], [-2.19, -8.02, 35.7], [-3.44, -10.93, 35.7], [-4.44, -9.4, 33.3], [-7.66, -9.36, 33.26], [-2.53, -8.19, 30.6], [-3.61, -10.97, 31.05], [-6.58, -10.94, 40.64], [-7.83, -13.85, 40.68], [-8.78, -12.39, 38.19], [-5.64, -12.39, 38.21], [-6.58, -10.93, 35.7], [-7.84, -13.85, 35.7], [-8.65, -12.39, 33.29], [-5.56, -12.34, 33.21], [-6.63, -10.65, 30.93], [-7.51, -13.76, 30.85], [-4.69, -13.85, 40.64], [-2.81, -2.2, 40.68], [-3.75, -0.74, 38.19], [-0.61, -0.74, 38.21], [-4.7, -13.85, 35.7], [-2.81, -2.2, 35.7], [-3.75, -0.85, 33.14], [-0.62, -0.89, 33.26], [-4.4, -13.76, 30.95], [-2.94, -2.32, 30.48]], "relaxed_positions_A": [[-5.5, -3.59, 7.32], [-5.5, -0.17, 7.53], [-3.93, -4.9, 7.8], [-3.93, -1.83, 7.85], [-5.5, -6.22, 8.38], [-5.49, -13.45, 8.84], [-5.49, -11.35, 9.04], [-3.93, -4.34, 9.72], [-3.92, -10.18, 9.67], [-5.49, -1.71, 9.95], [-3.92, -13.6, 10.16], [-5.49, -8.78, 10.15], [-3.93, -6.8, 10.05], [-5.5, -3.72, 10.78], [-3.93, -0.99, 11.17], [-5.49, -12.47, 11.7], [-3.92, -10.64, 11.61], [-5.5, -5.59, 11.85], [-3.93, -2.86, 12.06], [-5.49, -9.19, 12.28], [-5.49, -0.34, 12.37], [-3.92, -7.99, 12.65], [-3.92, -5.94, 13.23], [-3.92, -12.86, 13.42], [-5.49, -2.56, 13.8], [-5.49, -14.08, 14.24], [-5.49, -9.97, 14.28], [-3.92, -4.29, 14.51], [-5.49, -6.55, 14.57], [-3.92, -0.87, 14.8], [-3.92, -11.32, 14.84], [-3.92, -8.27, 15.28], [-5.49, -12.54, 15.66], [-5.49, -4.9, 15.86], [-5.49, -2.89, 16.43], [-3.92, -10.42, 16.73], [-3.92, -1.6, 16.79], [-5.49, -7.91, 17.07], [-3.92, -5.23, 17.28], [-5.49, -0.23, 17.41], [-3.92, -12.96, 17.48], [-5.49, -9.86, 17.94], [-3.92, -7.07, 18.33], [-5.49, -3.97, 18.79], [-3.92, -2.14, 18.86], [-5.49, -11.71, 18.99], [-3.92, -9.03, 19.2], [-5.49, -0.77, 19.48], [-5.49, -6.51, 19.53], [-3.92, -14.05, 19.83], [-3.92, -12.03, 20.41], [-3.92, -4.39, 20.6], [-5.49, -8.66, 20.99], [-5.49, -5.61, 21.43], [-5.49, -1.5, 21.47], [-3.92, -10.38, 21.7], [-5.49, -12.65, 21.75], [-3.92, -6.96, 21.98], [-3.92, -2.85, 22.02], [-3.92, -14.37, 22.46], [-5.49, -4.08, 22.85], [-5.49, -11.0, 23.04], [-5.48, -8.97, 23.65], [-3.92, -2.01, 23.92], [-3.91, -7.7, 23.98], [-5.49, -14.05, 24.2], [-3.91, -11.31, 24.42], [-5.49, -6.33, 24.63], [-3.92, -4.48, 24.64], [-5.5, -1.42, 25.1], [-3.91, -13.15, 25.47], [-5.41, -10.02, 25.98], [-3.9, -8.19, 26.07], [-5.5, -3.21, 26.25], [-3.91, -0.62, 26.34], [-5.49, -6.81, 26.65], [-5.55, -12.5, 26.49], [-3.92, -5.51, 26.87], [-3.99, -3.63, 27.59], [-3.89, -10.7, 27.62], [-5.47, -0.17, 28.01], [-5.44, -11.87, 28.37], [-5.4, -4.03, 29.02], [-3.98, -13.36, 28.83], [-2.36, -3.59, 7.32], [-2.36, -0.17, 7.53], [-7.07, -4.9, 7.8], [-0.79, -1.83, 7.85], [-2.36, -6.22, 8.38], [-8.63, -13.45, 8.84], [-8.63, -11.35, 9.04], [-7.07, -4.34, 9.72], [-7.06, -10.18, 9.67], [-2.35, -1.71, 9.95], [-7.06, -13.6, 10.16], [-2.35, -8.78, 10.15], [-7.07, -6.8, 10.05], [-2.36, -3.72, 10.78], [-0.79, -0.99, 11.17], [-8.63, -12.47, 11.7], [-7.06, -10.64, 11.61], [-2.36, -5.59, 11.85], [-0.79, -2.86, 12.06], [-2.36, -9.19, 12.28], [-2.35, -0.34, 12.37], [-7.06, -7.99, 12.65], [-7.06, -5.94, 13.23], [-7.06, -12.86, 13.42], [-2.35, -2.56, 13.8], [-8.63, -14.08, 14.24], [-2.35, -9.97, 14.28], [-7.06, -4.29, 14.51], [-2.35, -6.55, 14.57], [-0.78, -0.87, 14.8], [-7.06, -11.32, 14.84], [-7.06, -8.27, 15.28], [-8.63, -12.54, 15.66], [-2.35, -4.9, 15.86], [-2.35, -2.89, 16.43], [-7.06, -10.42, 16.73], [-0.78, -1.6, 16.79], [-2.35, -7.91, 17.07], [-7.06, -5.23, 17.28], [-2.35, -0.23, 17.41], [-7.06, -12.96, 17.48], [-2.35, -9.86, 17.94], [-7.06, -7.07, 18.33], [-2.35, -3.97, 18.79], [-0.78, -2.14, 18.86], [-8.63, -11.71, 18.99], [-7.06, -9.03, 19.2], [-2.35, -0.77, 19.48], [-2.35, -6.51, 19.53], [-7.06, -14.05, 19.83], [-7.06, -12.03, 20.41], [-7.06, -4.39, 20.6], [-2.35, -8.66, 20.99], [-2.35, -5.61, 21.43], [-2.35, -1.5, 21.47], [-7.06, -10.38, 21.7], [-8.63, -12.65, 21.75], [-7.06, -6.96, 21.98], [-0.78, -2.85, 22.02], [-7.06, -14.37, 22.46], [-2.35, -4.08, 22.85], [-8.63, -11.0, 23.04], [-2.34, -8.97, 23.64], [-0.78, -2.03, 23.93], [-7.06, -7.7, 23.98], [-8.63, -14.04, 24.2], [-7.07, -11.31, 24.42], [-2.33, -6.32, 24.62], [-7.06, -4.45, 24.72], [-2.34, -1.42, 25.1], [-7.07, -13.19, 25.41], [-2.36, -10.05, 26.03], [-7.05, -8.23, 26.13], [-2.33, -3.19, 26.32], [-0.79, -0.52, 26.26], [-2.33, -6.77, 26.66], [-8.56, -12.61, 26.63], [-7.04, -5.53, 26.89], [-0.75, -3.6, 27.77], [-7.07, -10.61, 28.57], [-2.33, -0.46, 28.09], [-8.74, -11.79, 28.56], [-0.6, -1.81, 28.74], [-6.96, -13.32, 28.95], [-6.05, -2.13, 40.7], [-7.31, -5.04, 40.75], [-1.98, -3.59, 38.25], [-5.11, -3.59, 38.28], [-6.06, -2.13, 35.77], [-7.31, -5.04, 35.77], [-1.98, -3.61, 33.23], [-5.07, -3.64, 33.23], [-6.04, -2.34, 30.63], [-7.71, -5.13, 30.7], [-4.17, -5.04, 40.7], [-5.43, -7.95, 40.75], [-6.37, -6.5, 38.25], [-3.23, -6.5, 38.28], [-4.18, -5.04, 35.77], [-5.43, -7.96, 35.77], [-6.48, -6.5, 33.21], [-3.34, -6.48, 33.18], [-4.41, -5.21, 30.6], [-5.4, -7.99, 30.79], [-2.29, -7.96, 40.7], [-3.54, -10.87, 40.75], [-4.49, -9.41, 38.25], [-7.62, -9.41, 38.28], [-2.29, -7.96, 35.77], [-3.55, -10.87, 35.77], [-4.53, -9.35, 33.38], [-7.7, -9.35, 33.31], [-2.4, -8.0, 30.76], [-3.73, -10.77, 30.99], [-6.68, -10.87, 40.7], [-7.94, -13.78, 40.75], [-8.88, -12.33, 38.25], [-5.74, -12.32, 38.28], [-6.69, -10.87, 35.77], [-7.94, -13.78, 35.77], [-8.73, -12.3, 33.32], [-5.62, -12.23, 33.26], [-6.72, -10.65, 30.87], [-7.62, -13.66, 30.87], [-4.8, -13.78, 40.7], [-2.92, -2.13, 40.75], [-3.86, -0.68, 38.25], [-0.72, -0.67, 38.28], [-4.8, -13.78, 35.77], [-2.92, -2.13, 35.77], [-3.82, -0.75, 33.17], [-0.67, -0.77, 33.29], [-4.48, -13.6, 30.95], [-2.97, -2.39, 30.57]], "largest_force_eV_per_A": 0.052}, "notes_on_the_results": {"warnings": ["CaSc₂O₄'s bare levels, and so the dipole, are those of its partly filled plane, and may be far from a real surface's. So may the line-up, where the crystals hardly bond.", "The joined cell has rearranged, moving an atom of O in CaSc₂O₄ by 2.6 Å, and another search could end elsewhere.", "The crystals have begun to react or mix, and the values include that. These atoms have lost at least half of their shortest bonds to their own crystal, and are bonded to the other: 1 O of CaSc₂O₄ (from Ca to Y).", "Alone, the slab of CaSc₂O₄ has rearranged, moving an atom of O by 1.8 Å. Its bare levels are that slab's, and the work is measured against it."]}, "run_times": ["structure search with the learned potential PET-MAD and D3 (218 atoms): 278 s on 16 vCPUs (Intel Xeon).", "r²SCAN+rVV10 potentials and edges of a bulk crystal in our DFT code (28 atoms): 17 s on 16 vCPUs (Intel Xeon).", "HSE06 band edges of a bulk crystal in our DFT code (28 atoms): 17 s on 60 vCPUs (AMD EPYC).", "r²SCAN+rVV10 relaxation of a slab in our DFT code, 3 runs (50 to 218 atoms): 36 to 1,893 s each on 16 vCPUs (AMD EPYC).", "r²SCAN+rVV10 single point of a slab in our DFT code (218 atoms): 585 s on 60 vCPUs (Intel Xeon).", "r²SCAN+rVV10 single point of a slab in our DFT code, 2 runs (50 to 168 atoms): 18 to 212 s each on 16 vCPUs (AMD EPYC)."]}